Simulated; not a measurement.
{"series": "Paramagnetic Re on a cation's site, where that cation's formal charge and the defect's charge add to +3, with S = 2", "what_changes": "the host or the site, and with them perhaps the atom that holds the spin", "about": "These values are gathered from the members' own records, and the series may have further members that aren't given here. A pair of members is compared in the methods that have both. The methods disagree on it if two put it in opposite orders, each by more than any stated margin, and it's otherwise too close to tell if one is within that margin. Signs are counted likewise. A percentage is null where the mean size is within the margin. Agreement between methods doesn't show that they're right.", "quantities": [{"quantity": "the net spin in the space that is nearer to the guest than to any other atom, in electrons", "methods_and_checks": ["These are calculated by DFT in VASP, in HSE06, a dielectric-dependent PBE0, r²SCAN and PBEsol, all at HSE06's static structure, with no spin–orbit coupling. Even in the hybrids, a small isotropic part can be off by tens of per cent or more for that reason, as each record's tests on radicals show. Each cell has one k-point. For the same spin density a coupling goes as 1/S. Against measured couplings, HSE06's median error in size was 7% for nuclei other than transition-metal guests' own, which passed our check, and 39% for those, which missed it: d³ and d⁵ ions were too small, and the d⁷ and d⁸ ions of Co, Ni and Cu too large."], "members": [{"member": "Re_Si(-1) in α-quartz SiO₂", "note": "another state is close", "HSE06": 3.168, "DD-PBE0": 3.233, "r²SCAN": 3.108, "PBEsol": 3.015}, {"member": "Re_Ti(-1) in rutile TiO₂", "note": "another state is close; the PAW file's error in its metal's a is large", "HSE06": 2.158, "r²SCAN": 2.02, "PBEsol": 1.795}], "agreement": {"margin": 0.02, "all methods": {"on_each_member's_sign": {"agree": 2, "disagree": 0}, "on_each_pair's_order": {"agree": 1, "disagree": 0}}, "r²SCAN against HSE06": {"on_each_member's_sign": {"agree": 2, "disagree": 0}, "on_each_pair's_order": {"agree": 1, "disagree": 0}, "mean_difference": -0.099, "mean_absolute_difference_as_percent_of_the_mean_size": 3.7, "mean_absolute_difference_in_changes_between_members_as_percent_of_their_mean_size": 7.7}, "PBEsol against HSE06": {"on_each_member's_sign": {"agree": 2, "disagree": 0}, "on_each_pair's_order": {"agree": 1, "disagree": 0}, "mean_difference": -0.258, "mean_absolute_difference_as_percent_of_the_mean_size": 9.7, "mean_absolute_difference_in_changes_between_members_as_percent_of_their_mean_size": 20.8}}}]}